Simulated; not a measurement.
{"material": "P4/nmm SnO(001) on Pnma SrHfO₃(010)", "family": "junctions of semiconductors and insulators", "design": {"substrate": "SrHfO3", "film": "SnO", "fit": 1}, "method": "One abrupt interface between two stoichiometric slabs in vacuum, at 0 K, with the film strained to the substrate. Indices are on the axes of each space group's standard setting. Each crystal was relaxed beforehand in r²SCAN+rVV10 in VASP. The learned potential PET-MAD ranked its faces and endings, and with D3 chose the arrangement, and but for magnetic metals and some other magnets set the film's thinning and inner displacements and each slab's far face, which DFT holds as they are. r²SCAN+rVV10 in our DFT code (PAW, 480 eV, dipole correction) relaxed up to 6 Å on each side of the interface, and the same atoms of each slab alone, for up to three pairs of endings. The values are those of the pair with the highest work of separation less the cost of its two cuts, which is the potential's less what the bare slabs gain in DFT. Band edges are those of the unstrained bulk crystals in HSE06, plus any spin–orbit shift from r²SCAN in VASP, lined up by the atoms' potentials in each slab's middle, and followed to the interface along any field there.", "check_against_measurements": {"summary": "The valence offsets were compared with published measurements on 103 pairs, whatever face was measured, and the conduction offsets on 40, many of them derived from measured gaps. They were 0.91 and 0.93 eV off (root mean square). Half of the valence offsets were within 0.38 eV, but 19 missed by over 1 eV, and the worst by 3.9 eV. Sorted afterwards, those with a face that is said to be made neutral by a partly filled plane, or with a warning of a field, did no better than predicting no change, and those with a gap of over 6 eV were about 1.2 eV off. The work and the dipole are unchecked. About a fifth of the library was added after this comparison: most of its magnets, ordered alloys and semimetals, every crystal of over 24 atoms, and those with Pr, Nd or a noble gas.", "properties": {"valence offset": {"bar": "missed, with a mean error in a change of 0.92 eV, against a bar of 0.35 and 1.76 for predicting no change", "least_change_taken_as_resolved": "0.95 eV"}, "conduction offset": {"bar": "missed, with a mean error in a change of 0.70 eV, against a bar of 0.35 and 1.42 for predicting no change", "least_change_taken_as_resolved": "0.95 eV"}}}, "warnings": ["Nothing tests how far the two crystals would react in time, or whether this interface could be grown. Other faces, endings or oxygen contents can give very different values."], "caution": "Some of these results are doubtful; see the notes after them.", "substrate": {"formula": "SrHfO3", "space_group": "Pnma", "lattice_lengths_A": [5.779, 8.146, 5.761], "face": "(010)", "cells_in_the_ending": 1, "outer_planes_before_relaxing": "Hf₂O₂, O₂ at 0.6 Å, Sr₂O₂ at 2.3 Å", "on_the_relaxed_bare_face": "each element's outermost atom lies at a depth of 0.0 Å for O, 0.3 Å for Hf and 2.1 Å for Sr", "hse06_gap_eV": 5.74, "r2scan_rvv10_gap_without_spin_orbit_coupling_eV": 4.77, "spin_orbit_coupling_included": true, "bare_ionisation_energy_eV": 6.78, "bare_electron_affinity_eV": 1.04}, "film": {"formula": "SnO", "space_group": "P4/nmm", "lattice_lengths_A": [3.797, 3.797, 4.771], "face": "(001)", "cells_in_the_ending": 1, "outer_planes_before_relaxing": "Sn, O₂ at 1.2 Å, Sn at 2.3 Å", "on_the_relaxed_bare_face": "each element's outermost atom lies at a depth of 0.0 Å for Sn and 1.2 Å for O", "note": "The lattice lengths are the unstrained crystal's, and the bare levels the strained film's.", "hse06_gap_eV": 0.24, "r2scan_rvv10_gap_without_spin_orbit_coupling_eV": -0.01, "spin_orbit_coupling_included": true, "bare_ionisation_energy_eV": 4.39, "bare_electron_affinity_eV": 4.15}, "fit": "5 cells of SnO(001) on 2 of SrHfO₃(010), with [2-10] along [101], in 66.6 Å² and 200 atoms; the film is strained by −3.8% and −4.0% in the plane and +3.2% along its normal", "values": {"valence_offset_eV": 2.43, "conduction_offset_eV": -3.07, "work_of_separation_J_per_m2": 0.44, "shortest_distance_across_A": 3.18, "interface_dipole_eV": 0.03, "alignment": "straddling (type I), with the lower conduction edge in SnO and the higher valence edge in SnO"}, "standard_errors": {"work_of_separation_J_per_m2": 0.06, "valence_offset_eV": 0.51, "conduction_offset_eV": 0.51, "interface_dipole_eV": 0.24, "shortest_distance_across_A": 0.12}, "definitions": {"valence_offset_eV": "The film's valence edge less the substrate's.", "conduction_offset_eV": "The film's conduction edge less the substrate's.", "work_of_separation_J_per_m2": "The energy to part the interface into two relaxed slabs, with the film still strained.", "shortest_distance_across_A": "The shortest distance between an atom of the substrate and one of the film.", "interface_dipole_eV": "How far joining raises the film's levels against the substrate's, from where a common vacuum level puts them.", "standard_errors": "Rough allowances for tied endings, a field in a slab, charge in r²SCAN's bands or a semimetal's gap on the k-mesh. They aren't statistical, and leave out the method's own error."}, "search": ["the learned potential PET-MAD, with D3's dispersion, relaxed 32 placings of 2 pairs of endings, and has a work of separation of 0.48 J/m² for this one", "SrHfO₃ ends, before relaxing and in one cell of its face, in Hf₂O₂, O₂ at 0.6 Å, Sr₂O₂ at 2.3 Å", "SnO ends, before relaxing and in one cell of its face, in Sn, O₂ at 1.2 Å, Sn at 2.3 Å"], "other_endings": ["in the same DFT with SrHfO₃ ending in Sr₂O₂, Hf₂O₂ at 1.9 Å, O₂ at 2.3 Å, which ranks 0.12 J/m² behind: valence offset +1.40 eV, conduction offset −4.10 eV, dipole +0.52 eV and work of separation 0.33 J/m², with a bare ionisation energy of 5.27 eV for SrHfO₃ and Sn–O nearest across (its joined cell's furthest atom, of Sr, moved 0.23 Å; less sure, for next to no gap in the joined cell and states deep in a bare slab's gap)", "another pair of endings ties with the first, in this ranking or in the potential's alone, so its values could have come first"], "bonding": "shortest distance across 3.18 Å (Sn–O, the film's atom first); contacts within 1.17 times their covalent radii and 0.7 Å of both atoms' shortest: Sn–Hf 6.0 per nm² at 3.26–3.37 Å", "structure": {"cell_A": [[5.761, 5.779, 0.0], [-5.761, 5.779, 0.0], [0.0, 0.0, 57.6]], "symbols": "Sr Sr O O O O Hf Hf O O Sr Sr O O O O Hf Hf O O Sr Sr O O O O Hf Hf O O Sr Sr O O O O Hf Hf O O Sr Sr O O O O Hf Hf O O Sr Sr O O O O Hf Hf O O Sr Sr O O O O Hf Hf O O Sr Sr O O O O Hf Hf O O Sr Sr O O O O Hf Hf O O Sr Sr O O O O Hf Hf O O Sn O O Sn Sn O O Sn Sn O O Sn Sn O O Sn Sn O O Sn Sn O O Sn Sn O O Sn Sn O O Sn Sn O O Sn Sn O O Sn Sn O O Sn Sn O O Sn Sn O O Sn Sn O O Sn Sn O O Sn Sn O O Sn Sn O O Sn Sn O O Sn Sn O O Sn Sn O O Sn Sn O O Sn Sn O O Sn Sn O O Sn Sn O O Sn Sn O O Sn", "substrate_atoms": 100, "positions_from_the_learned_potential_A": [[-2.76, 6.0, 6.98], [-0.11, 3.11, 6.99], [-2.52, 8.51, 6.84], [5.4, 5.62, 6.84], [1.18, 1.71, 8.6], [1.71, 4.6, 8.6], [0.01, 0.02, 8.84], [2.87, 2.91, 8.84], [-1.18, 9.86, 9.13], [-1.69, 6.97, 9.12], [2.9, 5.63, 10.94], [-0.02, 8.52, 10.94], [2.5, 2.99, 10.92], [-5.38, 5.88, 10.92], [-1.62, 7.04, 12.66], [-1.26, 9.93, 12.66], [-2.88, 8.67, 12.95], [0.0, 0.0, 12.95], [1.62, 4.52, 13.24], [1.26, 1.63, 13.24], [-2.91, 5.92, 14.99], [0.03, 3.03, 14.99], [-2.49, 8.59, 14.99], [5.37, 5.7, 14.99], [1.26, 1.63, 16.73], [1.62, 4.52, 16.73], [0.0, 0.0, 17.02], [-2.88, 8.67, 17.02], [-1.26, 9.93, 17.32], [-1.62, 7.04, 17.32], [2.91, 5.64, 19.06], [-0.03, 8.53, 19.06], [2.49, 2.97, 19.06], [-5.37, 5.86, 19.06], [-1.63, 7.03, 20.77], [-1.25, 9.93, 20.83], [-2.89, 8.65, 21.09], [-5.75, 5.78, 21.09], [1.67, 4.56, 21.38], [1.21, 1.69, 21.33], [-2.96, 5.82, 23.25], [0.01, 2.91, 23.28], [-2.51, 8.5, 23.12], [5.53, 5.79, 23.13], [1.43, 1.49, 24.94], [1.49, 4.33, 24.79], [-0.04, 0.05, 25.12], [-2.81, 8.66, 25.08], [-1.4, 10.1, 25.14], [-1.43, 7.18, 25.38], [3.0, 6.0, 6.98], [-0.11, 8.89, 6.99], [-2.52, 2.73, 6.84], [-0.36, 5.62, 6.84], [1.18, 7.49, 8.6], [-4.06, 4.6, 8.6], [0.01, 5.8, 8.84], [-2.9, 2.91, 8.84], [-1.18, 4.08, 9.13], [4.07, 6.97, 9.12], [-2.86, 5.63, 10.94], [-0.02, 2.74, 10.94], [2.5, 8.77, 10.92], [0.39, 5.88, 10.92], [4.14, 7.04, 12.66], [-1.26, 4.15, 12.66], [2.88, 8.67, 12.95], [0.0, 5.78, 12.95], [-4.14, 4.52, 13.24], [1.26, 7.41, 13.24], [2.85, 5.92, 14.99], [0.03, 8.81, 14.99], [-2.49, 2.81, 14.99], [-0.39, 5.7, 14.99], [1.26, 7.41, 16.73], [-4.14, 4.52, 16.73], [0.0, 5.78, 17.02], [2.88, 8.67, 17.02], [-1.26, 4.15, 17.32], [4.14, 7.04, 17.32], [-2.85, 5.64, 19.06], [-0.03, 2.75, 19.06], [2.49, 8.75, 19.06], [0.39, 5.86, 19.06], [4.11, 7.03, 20.84], [-1.24, 4.14, 20.76], [2.86, 8.67, 21.1], [0.01, 5.76, 21.1], [-4.1, 4.57, 21.32], [1.21, 7.44, 21.38], [2.9, 5.83, 23.28], [0.03, 8.75, 23.27], [-2.56, 2.99, 23.13], [-0.44, 5.67, 23.13], [1.4, 7.22, 24.77], [-4.31, 4.38, 24.93], [-0.04, 5.74, 25.06], [-2.89, 2.91, 25.09], [-1.4, 4.25, 25.41], [4.24, 7.2, 25.14], [-0.56, 6.83, 50.76], [-2.29, 7.41, 49.54], [-1.14, 5.1, 49.55], [-2.87, 5.67, 48.35], [-0.55, 6.82, 45.69], [-2.28, 7.4, 44.49], [-1.13, 5.09, 44.49], [-2.86, 5.67, 43.29], [-0.55, 6.82, 40.77], [-2.28, 7.4, 39.56], [-1.13, 5.09, 39.57], [-2.86, 5.67, 38.37], [-0.55, 6.82, 35.84], [-2.28, 7.4, 34.64], [-1.13, 5.09, 34.64], [-2.86, 5.67, 33.44], [-0.53, 6.9, 30.6], [-2.37, 7.44, 29.54], [-1.09, 5.13, 29.44], [-2.9, 5.68, 28.28], [2.89, 5.67, 50.76], [1.16, 6.25, 49.54], [2.32, 3.94, 49.55], [0.59, 4.52, 48.35], [2.9, 5.66, 45.69], [1.17, 6.24, 44.49], [2.33, 3.93, 44.49], [0.6, 4.51, 43.29], [2.9, 5.66, 40.77], [1.17, 6.24, 39.56], [2.33, 3.93, 39.57], [0.6, 4.51, 38.37], [2.9, 5.66, 35.84], [1.17, 6.24, 34.64], [2.33, 3.93, 34.64], [0.6, 4.51, 33.44], [2.91, 5.73, 30.65], [1.24, 6.38, 29.41], [2.21, 4.02, 29.55], [0.62, 4.61, 28.21], [-1.72, 3.36, 50.76], [-3.44, 3.94, 49.54], [3.47, 7.41, 49.55], [1.74, 7.99, 48.35], [-1.71, 3.35, 45.69], [-3.43, 3.93, 44.49], [3.48, 7.4, 44.49], [1.75, 7.98, 43.29], [-1.71, 3.35, 40.77], [-3.43, 3.93, 39.56], [3.48, 7.4, 39.57], [1.75, 7.98, 38.37], [-1.71, 3.35, 35.84], [-3.43, 3.93, 34.64], [3.48, 7.4, 34.64], [1.75, 7.98, 33.44], [-1.62, 3.31, 30.57], [-3.42, 3.88, 29.51], [3.59, 7.37, 29.31], [1.82, 8.04, 28.19], [1.74, 2.21, 50.76], [0.01, 2.78, 49.54], [-4.6, 6.25, 49.55], [-0.56, 1.05, 48.35], [1.75, 2.2, 45.69], [0.02, 2.78, 44.49], [-4.59, 6.24, 44.49], [-0.56, 1.04, 43.29], [1.75, 2.2, 40.77], [0.02, 2.78, 39.56], [-4.59, 6.24, 39.57], [-0.56, 1.04, 38.37], [1.75, 2.2, 35.84], [0.02, 2.78, 34.64], [-4.59, 6.24, 34.64], [-0.56, 1.04, 33.44], [1.65, 2.24, 30.69], [0.06, 2.77, 29.18], [-4.65, 6.19, 29.61], [-0.47, 0.92, 28.22], [0.59, 10.3, 50.76], [4.62, 5.1, 49.54], [0.01, 8.56, 49.55], [-1.71, 9.14, 48.35], [0.6, 10.29, 45.69], [4.63, 5.09, 44.49], [0.02, 8.56, 44.49], [-1.71, 9.13, 43.29], [0.6, 10.29, 40.77], [4.63, 5.09, 39.56], [0.02, 8.56, 39.57], [-1.71, 9.13, 38.37], [0.6, 10.29, 35.84], [4.63, 5.09, 34.64], [0.02, 8.56, 34.64], [-1.71, 9.13, 33.44], [0.53, 10.19, 30.65], [4.57, 5.01, 29.43], [-0.03, 8.56, 29.19], [-1.88, 9.12, 28.26]], "relaxed_positions_A": [[-2.76, 6.0, 6.98], [-0.11, 3.11, 6.99], [-2.52, 8.51, 6.84], [5.4, 5.62, 6.84], [1.18, 1.71, 8.6], [1.71, 4.6, 8.6], [0.01, 0.02, 8.84], [2.87, 2.91, 8.84], [-1.18, 9.86, 9.13], [-1.69, 6.97, 9.12], [2.9, 5.63, 10.94], [-0.02, 8.52, 10.94], [2.5, 2.99, 10.92], [-5.38, 5.88, 10.92], [-1.62, 7.04, 12.66], [-1.26, 9.93, 12.66], [-2.88, 8.67, 12.95], [0.0, 0.0, 12.95], [1.62, 4.52, 13.24], [1.26, 1.63, 13.24], [-2.91, 5.92, 14.99], [0.03, 3.03, 14.99], [-2.49, 8.59, 14.99], [5.37, 5.7, 14.99], [1.26, 1.63, 16.73], [1.62, 4.52, 16.73], [0.0, 0.0, 17.02], [-2.88, 8.67, 17.02], [-1.26, 9.93, 17.32], [-1.62, 7.04, 17.32], [2.91, 5.64, 19.06], [-0.03, 8.53, 19.06], [2.49, 2.97, 19.06], [-5.37, 5.86, 19.06], [-1.61, 7.04, 20.78], [-1.26, 9.94, 20.83], [-2.88, 8.65, 21.08], [-5.75, 5.77, 21.07], [1.63, 4.51, 21.42], [1.25, 1.64, 21.36], [-2.97, 5.83, 23.2], [0.04, 2.93, 23.22], [-2.48, 8.51, 23.13], [5.48, 5.81, 23.12], [1.43, 1.5, 24.93], [1.49, 4.35, 24.79], [-0.03, 0.05, 25.09], [-2.8, 8.67, 25.08], [-1.39, 10.11, 25.19], [-1.42, 7.2, 25.48], [3.0, 6.0, 6.98], [-0.11, 8.89, 6.99], [-2.52, 2.73, 6.84], [-0.36, 5.62, 6.84], [1.18, 7.49, 8.6], [-4.06, 4.6, 8.6], [0.01, 5.8, 8.84], [-2.9, 2.91, 8.84], [-1.18, 4.08, 9.13], [4.07, 6.97, 9.12], [-2.86, 5.63, 10.94], [-0.02, 2.74, 10.94], [2.5, 8.77, 10.92], [0.39, 5.88, 10.92], [4.14, 7.04, 12.66], [-1.26, 4.15, 12.66], [2.88, 8.67, 12.95], [0.0, 5.78, 12.95], [-4.14, 4.52, 13.24], [1.26, 7.41, 13.24], [2.85, 5.92, 14.99], [0.03, 8.81, 14.99], [-2.49, 2.81, 14.99], [-0.39, 5.7, 14.99], [1.26, 7.41, 16.73], [-4.14, 4.52, 16.73], [0.0, 5.78, 17.02], [2.88, 8.67, 17.02], [-1.26, 4.15, 17.32], [4.14, 7.04, 17.32], [-2.85, 5.64, 19.06], [-0.03, 2.75, 19.06], [2.49, 8.75, 19.06], [0.39, 5.86, 19.06], [4.13, 7.04, 20.82], [-1.26, 4.15, 20.78], [2.87, 8.66, 21.08], [0.01, 5.76, 21.09], [-4.14, 4.53, 21.35], [1.25, 7.41, 21.41], [2.89, 5.84, 23.25], [0.05, 8.76, 23.23], [-2.52, 2.99, 23.13], [-0.46, 5.69, 23.14], [1.4, 7.24, 24.78], [-4.31, 4.39, 24.91], [-0.04, 5.76, 25.07], [-2.87, 2.92, 25.08], [-1.41, 4.28, 25.5], [4.24, 7.2, 25.22], [-0.59, 6.85, 50.5], [-2.32, 7.43, 49.29], [-1.17, 5.12, 49.29], [-2.9, 5.7, 48.09], [-0.58, 6.84, 45.44], [-2.31, 7.42, 44.23], [-1.16, 5.11, 44.24], [-2.89, 5.69, 43.04], [-0.58, 6.84, 40.51], [-2.31, 7.42, 39.31], [-1.16, 5.11, 39.31], [-2.89, 5.69, 38.11], [-0.58, 6.84, 35.59], [-2.31, 7.42, 34.38], [-1.16, 5.11, 34.39], [-2.89, 5.69, 33.19], [-0.57, 6.9, 30.54], [-2.39, 7.46, 29.47], [-1.11, 5.15, 29.36], [-2.93, 5.7, 28.19], [2.86, 5.7, 50.5], [1.13, 6.27, 49.29], [2.29, 3.96, 49.29], [0.56, 4.54, 48.09], [2.87, 5.69, 45.44], [1.14, 6.27, 44.23], [2.3, 3.96, 44.24], [0.57, 4.53, 43.04], [2.87, 5.69, 40.51], [1.14, 6.27, 39.31], [2.3, 3.96, 39.31], [0.57, 4.53, 38.11], [2.87, 5.69, 35.59], [1.14, 6.27, 34.38], [2.3, 3.96, 34.39], [0.57, 4.53, 33.19], [2.89, 5.73, 30.63], [1.21, 6.39, 29.41], [2.19, 4.02, 29.54], [0.62, 4.62, 28.17], [-1.75, 3.38, 50.5], [-3.47, 3.96, 49.29], [3.44, 7.43, 49.29], [1.71, 8.01, 48.09], [-1.74, 3.38, 45.44], [-3.46, 3.95, 44.23], [3.45, 7.42, 44.24], [1.72, 8.0, 43.04], [-1.74, 3.38, 40.51], [-3.46, 3.95, 39.31], [3.45, 7.42, 39.31], [1.72, 8.0, 38.11], [-1.74, 3.38, 35.59], [-3.46, 3.95, 34.38], [3.45, 7.42, 34.39], [1.72, 8.0, 33.19], [-1.65, 3.35, 30.5], [-3.45, 3.9, 29.46], [3.56, 7.38, 29.31], [1.79, 8.03, 28.16], [1.71, 2.23, 50.5], [-0.02, 2.81, 49.29], [-4.63, 6.27, 49.29], [-0.59, 1.07, 48.09], [1.72, 2.22, 45.44], [-0.01, 2.8, 44.23], [-4.62, 6.27, 44.24], [-0.59, 1.07, 43.04], [1.72, 2.22, 40.51], [-0.01, 2.8, 39.31], [-4.62, 6.27, 39.31], [-0.59, 1.07, 38.11], [1.72, 2.22, 35.59], [-0.01, 2.8, 34.38], [-4.62, 6.27, 34.39], [-0.59, 1.07, 33.19], [1.65, 2.24, 30.64], [0.05, 2.79, 29.16], [-4.67, 6.21, 29.57], [-0.5, 0.94, 28.19], [0.56, 10.32, 50.5], [4.59, 5.12, 49.29], [-0.02, 8.59, 49.29], [-1.74, 9.16, 48.09], [0.57, 10.31, 45.44], [4.6, 5.11, 44.23], [-0.01, 8.58, 44.24], [-1.74, 9.16, 43.04], [0.57, 10.31, 40.51], [4.6, 5.11, 39.31], [-0.01, 8.58, 39.31], [-1.74, 9.16, 38.11], [0.57, 10.31, 35.59], [4.6, 5.11, 34.38], [-0.01, 8.58, 34.39], [-1.74, 9.16, 33.19], [0.53, 10.22, 30.6], [4.55, 5.03, 29.41], [-0.05, 8.57, 29.16], [-1.9, 9.15, 28.21]], "largest_force_eV_per_A": 0.199}, "notes_on_the_results": {"warnings": ["Alone, the slab of SnO has states deep in its gap, as a face that isn't fully reconstructed does. Its bare levels, the dipole and the work may therefore be far from a real surface's, and so may the line-up where the crystals hardly bond.", "r²SCAN all but closes SnO's gap, so its edges are less sure.", "The joined cell has next to no gap in r²SCAN, so the offsets depend on how the states there are filled."]}, "run_times": ["structure search with the learned potential PET-MAD and D3 (200 atoms): 335 s on 16 vCPUs (Intel Xeon).", "r²SCAN+rVV10 potentials and edges of a bulk crystal in our DFT code, 2 runs (4 to 20 atoms): 7 to 13 s each on 16 vCPUs (AMD EPYC, Intel Xeon).", "HSE06 band edges of a bulk crystal in our DFT code (20 atoms): 32 s on 60 vCPUs (AMD EPYC).", "HSE06 band edges of a bulk crystal in our DFT code (4 atoms): 8 s on 16 vCPUs (AMD EPYC).", "r²SCAN+rVV10 relaxation of a slab in our DFT code, 5 runs (100 to 200 atoms): 87 to 1,503 s each on 16 vCPUs (AMD EPYC).", "r²SCAN+rVV10 single point of a slab in our DFT code, 2 runs (200 atoms): 230 to 413 s each on 60 vCPUs (AMD EPYC, Intel Xeon).", "r²SCAN+rVV10 single point of a slab in our DFT code, 3 runs (100 atoms): 134 to 141 s each on 16 vCPUs (AMD EPYC)."]}